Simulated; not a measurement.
{"material": "P4/mmm BaNb₄O₆(001) on P4/nmm LaSF(001)", "family": "metals on semiconductors and insulators", "design": {"substrate": "LaSF", "film": "BaNb4O6", "fit": 1}, "method": "One abrupt interface between two stoichiometric slabs in vacuum, at 0 K, with the film strained to the substrate. The bulk runs that line the slabs up are on that build too, but HSE06's edges are from an earlier one, and keep the places that they have there against the middle of r²SCAN+rVV10's gap. Indices are on the axes of each space group's standard setting. Each crystal was relaxed beforehand in r²SCAN+rVV10 in VASP. The learned potential PET-MAD ranked its faces and endings, and with D3 chose the arrangement, and but for magnetic metals and some other magnets set the film's thinning and inner displacements and each slab's far face, which DFT holds as they are. On earlier builds of our DFT code (PAW, 480 eV, dipole correction), r²SCAN+rVV10 first relaxed up to 6 Å on each side of the interface, and the same atoms of each slab alone, for up to three pairs of endings. The values are those of the pair with the highest work of separation less the cost of its two cuts, which is the potential's less what the bare slabs gain in DFT. Band edges are those of the unstrained bulk crystals in HSE06, plus any spin–orbit shift, lined up by the atoms' potentials in each slab's middle, and followed to the interface along any field there. The spin–orbit shifts of LaSF are from r²SCAN in VASP.", "check_against_measurements": {"summary": "The barriers were compared with published measurements on 249 pairs, whatever face was measured and with a pair's two barriers related by its measured gap, and were 0.45 eV off for electrons and 0.53 for holes (root mean square), with the largest misses on wide gaps. Their differences between two substrates under one metal beat predicting none, though for electrons only narrowly without the gaps of over 5 eV, but those between two metals on one substrate didn't: they were 0.44 eV off against 0.38, though 70% of those measured at 0.2 eV or more had the right sign. The works were compared with those of 62 pairs, mostly from liquid drops on ceramics or glass and then raised by 28% (the median by which the solid metals' calculated surface energies exceed their liquids' measured surface tensions), and were 0.76 J/m² too high on average, most of all on nitrides, SiC and diamond, and their differences were worse than predicting none (1.04 against 0.54 J/m²). The dipole is unchecked. Where two metals' barriers were calculated to differ by 0.65 eV or more, the measured difference was typically a third of that, so a ranking of metals is the calculation's, and may not hold in real contacts. The 25 electron barriers that were calculated at 0.6 eV or less, with 1.5 eV or more for holes, were 0.5 eV too low on average. About a fifth of the library was added after this comparison: most of its magnets, ordered alloys and semimetals, every crystal of over 24 atoms, and those with Pr, Nd or a noble gas. Eleven electron barriers with those metals, seven of them Cr's, were then 0.77 eV off, or 0.43 without Cr on BN, which was 2.2 eV too low. Three more were stopped unfinished.", "properties": {"electron barrier": {"bar": "missed, with an error in a change of substrate of 0.63 eV, against a bar of 0.40 and 1.31 for predicting no change", "least_change_taken_as_resolved": "0.65 eV"}, "hole barrier": {"bar": "missed, with an error in a change of substrate of 0.80 eV, against a bar of 0.40 and 1.71 for predicting no change", "least_change_taken_as_resolved": "0.8 eV"}}, "failed": {"a barrier's change between two metals on one substrate": "an error of 0.44 eV, against a bar of 0.40 and 0.38 for predicting no change", "work of separation": "an error in a change of 1.04 J/m², against a bar of 0.45 and 0.54 for predicting no change"}}, "known_limit": "Against measurements of liquid metals on crystals with a gap, this method's works of separation did worse than predicting no change. They are those of ideal, clean faces, and can be many times the measured ones, above all on diamond, SiC and nitrides.", "warnings": ["Nothing tests how far the two crystals would react in time, or whether this interface could be grown. Other faces, endings or oxygen contents can give very different values."], "caution": "Some of these results are doubtful; see the notes after them.", "substrate": {"formula": "LaSF", "space_group": "P4/nmm", "lattice_lengths_A": [4.039, 4.039, 6.932], "face": "(001)", "cells_in_the_ending": 1, "outer_planes_before_relaxing": "S, La at 0.8 Å, F₂ at 2.4 Å", "on_the_relaxed_bare_face": "each element's outermost atom lies at a depth of 0.0 Å for S, 0.9 Å for La and 2.5 Å for F", "hse06_gap_eV": 2.35, "r2scan_rvv10_gap_without_spin_orbit_coupling_eV": 1.82, "spin_orbit_coupling_included": true, "bare_ionisation_energy_eV": 6.99, "bare_electron_affinity_eV": 4.64}, "film": {"formula": "BaNb4O6", "space_group": "P4/mmm", "lattice_lengths_A": [4.181, 4.181, 8.195], "face": "(001)", "cells_in_the_ending": 1, "outer_planes_before_relaxing": "NbO₂, Nb₂O at 2.1 Å", "on_the_relaxed_bare_face": "each element's outermost atom lies at a depth of 0.0 Å for O, 0.1 Å for Nb and 6.3 Å for Ba", "note": "The lattice lengths are the unstrained crystal's, and the bare levels the strained film's.", "bare_work_function_eV": 2.73}, "fit": "1 cell of BaNb₄O₆(001) on 1 of LaSF(001), with [010] along [100], in 16.3 Å² and 40 atoms; the film is strained by −3.4% and −3.4% in the plane and +2.5% along its normal", "values": {"electron_barrier_eV": -0.3, "hole_barrier_eV": 2.65, "work_of_separation_J_per_m2": 1.27, "shortest_distance_across_A": 2.61, "interface_dipole_eV": -1.61}, "standard_errors": {"electron_barrier_eV": 0.3, "hole_barrier_eV": 0.3, "interface_dipole_eV": 0.3}, "definitions": {"electron_barrier_eV": "The substrate's conduction edge less the Fermi level.", "hole_barrier_eV": "The Fermi level less the substrate's valence edge.", "work_of_separation_J_per_m2": "The energy to part the interface into two relaxed slabs, with the film still strained.", "shortest_distance_across_A": "The shortest distance between an atom of the substrate and one of the film.", "interface_dipole_eV": "How far joining raises the film's levels against the substrate's, from where a common vacuum level puts them.", "standard_errors": "Rough allowances for tied endings, a field in a slab, charge in r²SCAN's bands or a semimetal's gap on the k-mesh. They aren't statistical, and leave out the method's own error."}, "search": ["the learned potential PET-MAD, with D3's dispersion, relaxed 32 placings of 2 pairs of endings, and has a work of separation of 1.43 J/m² for this one", "LaSF ends, before relaxing and in one cell of its face, in S, La at 0.8 Å, F₂ at 2.4 Å", "BaNb₄O₆ ends, before relaxing and in one cell of its face, in NbO₂, Nb₂O at 2.1 Å"], "other_endings": ["in the same DFT with BaNb₄O₆ ending in BaO, NbO₂ at 2.0 Å, which ranks 0.31 J/m² behind: electron barrier −0.38 eV, hole barrier 2.73 eV, dipole −3.12 eV and work of separation 0.97 J/m², with a bare work function of 1.14 eV for BaNb₄O₆ and Ba–S nearest across (its joined cell's furthest atom, of S, moved 0.13 Å; less sure, for charge in r²SCAN's own bands and a negative barrier)"], "bonding": "shortest distance across 2.61 Å (Nb–S, the film's atom first); contacts within 1.17 times their covalent radii and 0.7 Å of both atoms' shortest: Nb–S 6.1 per nm² at 2.61 Å", "structure": {"cell_A": [[4.039, 0.0, 0.0], [0.0, 4.039, 0.0], [0.0, 0.0, 50.4]], "symbols": "S La F F La S S La F F La S S La F F La S Ba O O O Nb Nb Nb O Nb O O Ba O O O Nb Nb Nb O Nb O O", "substrate_atoms": 18, "positions_from_the_learned_potential_A": [[2.02, 0.0, 7.15], [0.0, 2.01, 8.05], [0.01, 4.03, 9.67], [2.02, 2.02, 9.66], [2.02, 4.04, 11.27], [0.0, 2.02, 12.09], [2.02, 0.0, 14.2], [0.0, 2.02, 15.02], [0.0, 0.0, 16.61], [2.02, 2.02, 16.61], [2.02, 0.0, 18.2], [0.0, 2.02, 19.03], [2.02, 0.0, 21.13], [0.0, 2.02, 21.89], [0.0, 4.04, 23.59], [2.02, 2.02, 23.58], [2.02, 4.04, 25.11], [0.0, 2.02, 26.0], [2.02, 0.0, 43.19], [4.03, 2.02, 43.25], [4.04, 0.0, 41.22], [2.02, 2.02, 41.22], [4.04, 2.02, 41.15], [4.04, 4.03, 39.06], [2.02, 2.02, 39.06], [2.02, 4.04, 39.07], [4.04, 2.02, 37.0], [4.04, 0.0, 36.93], [2.02, 2.02, 36.93], [2.02, 0.0, 34.87], [4.04, 2.02, 34.87], [4.04, 0.0, 32.82], [2.02, 2.02, 32.82], [4.04, 2.02, 32.77], [4.04, 4.04, 30.66], [2.02, 2.02, 30.66], [2.02, 0.0, 30.79], [4.04, 2.02, 28.59], [4.03, 0.0, 28.57], [2.02, 2.02, 28.57]], "relaxed_positions_A": [[2.02, 0.0, 7.15], [0.0, 2.01, 8.05], [0.01, 4.03, 9.67], [2.02, 2.02, 9.66], [2.02, 4.04, 11.27], [0.0, 2.02, 12.09], [2.02, 0.0, 14.2], [0.0, 2.02, 15.02], [0.0, 0.0, 16.61], [2.02, 2.02, 16.61], [2.02, 0.0, 18.2], [0.0, 2.02, 19.03], [2.02, 0.0, 21.13], [-0.0, 2.02, 21.9], [0.0, 4.04, 23.58], [2.02, 2.02, 23.58], [2.02, 4.04, 25.1], [-0.0, 2.02, 25.99], [2.02, 0.0, 43.21], [4.03, 2.02, 43.27], [4.04, -0.0, 41.25], [2.02, 2.02, 41.25], [4.04, 2.02, 41.18], [4.04, 4.03, 39.09], [2.02, 2.02, 39.09], [2.02, 4.04, 39.1], [4.04, 2.02, 37.02], [4.04, 0.0, 36.95], [2.02, 2.02, 36.95], [2.02, 0.0, 34.89], [4.04, 2.02, 34.89], [4.04, 0.0, 32.83], [2.02, 2.02, 32.83], [4.04, 2.02, 32.76], [4.04, 4.04, 30.67], [2.02, 2.02, 30.67], [2.02, 0.0, 30.73], [4.04, 2.02, 28.6], [4.04, 0.0, 28.58], [2.02, 2.02, 28.58]], "largest_force_eV_per_A": 0.006}, "notes_on_the_results": {"warnings": ["The Fermi level has reached r²SCAN's own conduction band, whose carriers hold it back, so the barriers are less sure. The edges are read just behind the relaxed atoms.", "A negative barrier's size isn't reliable, since the edges were corrected after the charge had settled, and the k-mesh misses the band's extremum. It means that there is little or no barrier, and that the other is about the gap."]}, "run_times": ["structure search with the learned potential PET-MAD and D3 (40 atoms): 132 s on 16 vCPUs (AMD EPYC).", "r²SCAN+rVV10 potentials and edges of a bulk crystal in our DFT code (6 atoms): 9 s on 16 vCPUs (Intel Xeon).", "HSE06 band edges of a bulk crystal in our DFT code (6 atoms): 19 s on 16 vCPUs (Intel Xeon).", "r²SCAN+rVV10 relaxation of a slab in our DFT code (40 atoms): 444 s on 16 vCPUs (Intel Xeon).", "r²SCAN+rVV10 single point of a slab in our DFT code, 3 runs (22 to 40 atoms): 32 to 355 s each on 16 vCPUs (AMD EPYC).", "r²SCAN+rVV10 relaxation of a slab in our DFT code, 2 runs (18 to 40 atoms): 17 to 57 s each on 16 vCPUs (AMD EPYC).", "r²SCAN+rVV10 single point of a slab in our DFT code, 2 runs (18 to 40 atoms): 22 to 59 s each on 16 vCPUs (AMD EPYC, Intel Xeon).", "r²SCAN+rVV10 relaxation of a slab in our DFT code, 2 runs (22 atoms): 75 to 79 s each on 16 vCPUs (Intel Xeon).", "r²SCAN+rVV10 single point of a slab in our DFT code, 2 runs (40 atoms): 151 to 226 s each on 16 vCPUs (Intel Xeon).", "r²SCAN+rVV10 single point of a slab in our DFT code, 4 runs (18 to 22 atoms): 32 to 241 s each on 8 vCPUs (AMD EPYC, Intel Xeon).", "potentials and band edges of a bulk crystal in our DFT code, in r²SCAN+rVV10 (6 atoms): 4 s on 16 vCPUs (AMD EPYC).", "r²SCAN+rVV10 relaxation of a slab in our DFT code (22 atoms): 230 s on 8 vCPUs (Intel Xeon).", "HSE06 band edges of LaSF, at listed points and over the zone, in our DFT code (6 atoms): 13 s on 16 vCPUs (Intel Xeon)."]}